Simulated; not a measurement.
{"subject": "Diffusion of S along the coincidence interface of Cu(111) with β-Si3N4(0001)", "series": ["Solutes and the host's own atoms diffusing along the coincidence interface of Cu(111) with β-Si3N4(0001), in which the moving element changes", "Diffusion of S along interfaces of Cu (fcc), in which the liner or cap changes"], "method": "Plane-wave PAW r²SCAN, at a cutoff of 510 eV, with no spin–orbit coupling, zero-point energy, tunnelling or entropy. The periodic cell has 116 sites and one defect, 7.6 Å from its images. Its size is fixed, as are the atoms at its second interface, 14.0 Å away through the Cu and 11.9 Å on the other side. The perfect crystal's cell has 108 sites, and meshes that are about as dense. A learned potential proposed the defect's forms and the hops between them, some of several atoms at once, from 4.5 Å into the Cu, where heights are negative, to 1.0 Å beyond the interface. The guest wasn't tried on the sites of the Si3N4 or inside that, where it may lie lower. An optimiser of ours then relaxed on r²SCAN's forces the forms that might be lowest, and the forms and saddles of the lowest routes, aiming at 0.03 eV/Å, on 6 k-points and with a Gaussian smearing of 0.25 eV. Those runs had no spin. It passed by those of the host's hops that the potential, corrected by the case's DFT results, put about 0.3 eV or more under their route's top. For some lesser hop it found only a path that stays under the route's top, and no saddle. Hops in which atoms pass from site to site in a ring round the cell were left out. Each relaxed hop was traced from end to end, in steps that move no atom by more than about 1 Å, so a short one may have no points but its ends and its top. No frequencies were calculated. Each energy is a single point on 42 k-points, with a search for lower electronic states, extrapolated from a smearing of 0.15 eV. There the program solves a few k-points and interpolates to the rest, and the search's trials take a coarser mesh. The other methods are such single points on r²SCAN's deciding structures, on 42 k-points, scaled to their own volume of Cu: PBEsol (480 eV, lengths × 0.9964) and RPBE (480 eV, lengths × 1.0269). Lengths, charges and moments are r²SCAN's. A route is a chain of hops that carries S on without end, at least partly along the named direction, and its migration barrier is its highest point over that defect's lowest form. A guest and its vacancy or extra atom travel together, within about half the cell's width, so routes on which they part are left out. Each activation energy counts from the lowest state in its own cell, so where the interface binds the mover it can have a higher one than the crystal and still carry more. An activation energy adds the cost of forming that defect from the lowest state of S in the same cell, with the host's atoms taken from or given to the perfect crystal.", "known_errors": "In random cases without a gap, a second search, twice as hard and on another potential, changed the easiest direction's value by 0.03 eV on average (2% of the mean value), and by over 0.1 eV in 4 of 32, and the other direction's by 0.02 eV on average (1% of the mean value), and by over 0.1 eV in 3 of 32. In tests, mostly of metals' grain boundaries, a new search in a cell of about twice the area changed the easiest direction's value by 0.15 eV on average (8% of the mean value), and by over 0.1 eV in 7 of 12, and the other direction's by 0.13 eV on average (6% of the mean value), and by over 0.1 eV in 3 of 11. One ordered boundary or interface at 0 K isn't a real one, which is more disordered and has many routes.", "lab_check": "This sort missed its lab check, of activation energies along wires' interfaces. Differences between liners or caps were off by 0.39 eV, or 128% of their measured size. Real liners and caps are often amorphous, and ours are crystals.", "clean_interface": {"method": "r²SCAN", "surface_cells_of_wire_and_partner": [9, 1], "angle_between_their_shortest_lattice_vectors_deg": 0.0, "wire_strain_percent": 0, "partner_principal_strains_percent": [-0.3, -0.3], "wire_thickness_A": 14.0, "partner_thickness_A": 11.8, "wire_atoms_in_a_full_layer": 9, "wire_atoms_added_at_the_interface": -3, "wires_outer_layers": [{"atoms": 6, "spacing_from_the_partners_first_layer_A": 1.36}], "pairs_across_the_interface": {"Cu-N": {"shortest_A": 2.0, "within_2.44_A": {"pairs_per_nm2": 12.0, "mean_A": 2.01}}, "Cu-Si": {"shortest_A": 2.43, "within_2.92_A": {"pairs_per_nm2": 12.0, "mean_A": 2.51}}}, "work_of_parting_one_layer_within_the_wire_J_m2": 2.68, "found_by": "learned potentials' searches over translations and the number of the wire's atoms, with the lowest forms relaxed in r²SCAN. The orientation and termination were chosen, and the interface was kept sharp."}, "doubts": ["Some of these results are doubtful; see the notes after them."], "in_the_perfect_crystal": [{"defect": "S on a site", "searched": {"PET-MAD": {"starts": 5, "forms": 1}, "r²SCAN": {"forms": 1}}, "forms": [{"form": "A", "S": {"neighbours_A": {"Cu": [2.55, 2.55, 2.55, 2.56, 2.56, 2.56, 2.56, 2.56, 2.57, 2.57, 2.57, 2.57]}, "next_atom_beyond_those_A": 3.59, "Voronoi_volume_A3": 11.9, "from_the_nearest_Cu_site_A": 0.01, "Bader_charge_e": -0.75}, "over_the_lowest_form_eV": {"r²SCAN": 0.0}}], "lowest_form_over_the_lowest_state_of_S_here_eV": {"r²SCAN": 0.0, "PBEsol": 0.0, "RPBE": 0.0}}, {"defect": "S in place of Cu, with one Cu vacancy", "searched": {"PET-MAD": {"starts": 20, "forms": 5, "paths": 9}, "r²SCAN": {"forms": 1, "paths": 2}}, "forms": [{"form": "A", "S": {"neighbours_A": {"Cu": [2.4, 2.4, 2.41, 2.41, 2.55, 2.58, 2.7, 2.71, 2.72, 2.72, 2.81]}, "next_atom_beyond_those_A": 3.39, "Voronoi_volume_A3": 13.1, "from_the_nearest_Cu_site_A": 0.29, "Bader_charge_e": -0.74}, "emptiest_Cu_site_before_it_was_emptied": {"neighbours_A": {"Cu": [2.53, 2.53, 2.53, 2.53, 2.53, 2.53, 2.53, 2.53, 2.53, 2.53, 2.53, 2.53]}, "next_atom_beyond_those_A": 3.58, "Voronoi_volume_A3": 11.4}, "nearest_atom_to_that_site_now_A": 2.24, "S_to_that_A": 2.24, "over_the_lowest_form_eV": {"r²SCAN": 0.0}}], "lowest_form_over_the_lowest_state_of_S_here_eV": {"r²SCAN": 0.73, "PBEsol": 0.87, "RPBE": 0.64}, "main_hops": [{"hop": 1, "between_forms": ["A", "A"], "atoms_that_move_A": [["S", 1.96]], "S_at_the_top": {"neighbours_A": {"Cu": [2.25, 2.26, 2.29, 2.29]}, "next_atom_beyond_those_A": 2.73, "Voronoi_volume_A3": 14.4, "Bader_charge_e": -0.71}, "top_over_its_two_ends_eV": {"r²SCAN": [0.2, 0.2]}, "top_over_the_lowest_form_eV": {"r²SCAN": 0.2}}, {"hop": 2, "between_forms": ["A", "A"], "atoms_that_move_A": [["Cu", 2.5]], "Cu_at_the_top": {"neighbours_A": {"S": [2.25], "Cu": [2.34, 2.36, 2.36, 2.74, 2.75, 2.75, 2.76]}, "next_atom_beyond_those_A": 3.29, "Voronoi_volume_A3": 14.5, "Bader_charge_e": 0.2}, "top_over_its_two_ends_eV": {"r²SCAN": [0.74, 0.74]}, "top_over_the_lowest_form_eV": {"r²SCAN": 0.74}}], "lowest_route_in_any_direction": {"hops_in_a_repeat": 4, "repeat_A": 2.53, "highest_hop": 2, "migration_barrier_eV": {"r²SCAN": 0.74, "PBEsol": 0.74, "RPBE": 0.64}}}, {"defect": "S as an interstitial, or on a site beside an interstitial Cu atom", "not_calculated": "The learned potential put this defect's forms, and any routes that it found, over 1 eV above another's."}], "at_the_interface": [{"defect": "S on a site", "searched": {"PET-MAD": {"starts": 21, "forms": 5}, "r²SCAN": {"forms": 3}}, "forms": [{"form": "A", "S": {"height_A": -1.05, "neighbours_A": {"Si": [2.17], "Cu": [2.18, 2.21, 2.4, 2.44]}, "next_atom_beyond_those_A": 2.94, "Voronoi_volume_A3": 14.6, "from_the_nearest_Cu_site_A": 1.28, "Bader_charge_e": -1.06}, "over_the_lowest_form_eV": {"r²SCAN": 0.0}}, {"form": "B", "S": {"height_A": -2.79, "neighbours_A": {"Cu": [2.36, 2.38, 2.44, 2.48, 2.51, 2.53, 2.59, 2.66, 2.76, 2.76]}, "next_atom_beyond_those_A": 3.46, "Voronoi_volume_A3": 13.4, "from_the_nearest_Cu_site_A": 0.25, "Bader_charge_e": -0.76}, "over_the_lowest_form_eV": {"r²SCAN": 0.09}}, {"form": "C", "S": {"height_A": -1.07, "neighbours_A": {"Si": [2.16], "Cu": [2.17, 2.19, 2.37, 2.4]}, "next_atom_beyond_those_A": 2.77, "Voronoi_volume_A3": 13.3, "from_the_nearest_Cu_site_A": 1.19, "Bader_charge_e": -1.09}, "over_the_lowest_form_eV": {"r²SCAN": 0.14}}], "lowest_form_over_the_lowest_state_of_S_here_eV": {"r²SCAN": 0.0, "PBEsol": 0.0, "RPBE": 0.0}}, {"defect": "S in place of Cu, with one Cu vacancy", "searched": {"PET-MAD": {"starts": 102, "forms": 78, "paths": 233}, "r²SCAN": {"forms": 22, "paths": 22, "further_tops_looked_at": 8}}, "forms": [{"form": "A", "S": {"height_A": -1.08, "neighbours_A": {"Si": [2.19], "Cu": [2.24, 2.25, 2.29]}, "next_atom_beyond_those_A": 2.75, "Voronoi_volume_A3": 15.5, "from_the_nearest_Cu_site_A": 1.39, "Bader_charge_e": -1.04}, "emptiest_Cu_site_before_it_was_emptied": {"height_A": -0.68, "neighbours_A": {"N": [2.01]}, "next_atom_beyond_those_A": 2.46, "Voronoi_volume_A3": 12.8}, "nearest_atom_to_that_site_now_A": 1.45, "S_to_that_A": 1.45, "over_the_lowest_form_eV": {"r²SCAN": 0.0}}, {"form": "B", "S": {"height_A": -1.07, "neighbours_A": {"Si": [2.18], "Cu": [2.22, 2.23, 2.32, 2.38]}, "next_atom_beyond_those_A": 2.95, "Voronoi_volume_A3": 14.9, "from_the_nearest_Cu_site_A": 1.35, "Bader_charge_e": -1.06}, "emptiest_Cu_site_before_it_was_emptied": {"height_A": -0.68, "neighbours_A": {"N": [2.01]}, "next_atom_beyond_those_A": 2.46, "Voronoi_volume_A3": 12.8}, "nearest_atom_to_that_site_now_A": 2.01, "S_to_that_A": 3.02, "host_atoms_well_off_their_sites": 1, "over_the_lowest_form_eV": {"r²SCAN": 0.49}}, {"form": "C", "S": {"height_A": -1.07, "neighbours_A": {"Si": [2.19], "Cu": [2.19, 2.21, 2.35, 2.41]}, "next_atom_beyond_those_A": 2.95, "Voronoi_volume_A3": 14.6, "from_the_nearest_Cu_site_A": 1.37, "Bader_charge_e": -1.04}, "emptiest_Cu_site_before_it_was_emptied": {"height_A": -0.68, "neighbours_A": {"N": [2.01]}, "next_atom_beyond_those_A": 2.46, "Voronoi_volume_A3": 12.8}, "nearest_atom_to_that_site_now_A": 2.12, "S_to_that_A": 3.79, "over_the_lowest_form_eV": {"r²SCAN": 0.53}}], "lowest_form_over_the_lowest_state_of_S_here_eV": {"r²SCAN": 0.01, "PBEsol": 0.29, "RPBE": 0.1}, "main_hops": [{"hop": 1, "between_forms": ["one that isn't listed", "one that isn't listed"], "atoms_that_move_A": [["Cu", 2.42]], "Cu_at_the_top": {"height_A": -1.62, "neighbours_A": {"S": [2.11], "Cu": [2.26, 2.37, 2.42, 2.44, 2.51]}, "next_atom_beyond_those_A": 2.84, "Voronoi_volume_A3": 13.4, "Bader_charge_e": 0.19}, "top_over_the_lowest_form_eV": {"r²SCAN": 1.39}}, {"hop": 2, "between_forms": ["one that isn't listed", "one that isn't listed"], "atoms_that_move_A": [["S", 1.86]], "S_at_the_top": {"height_A": -2.42, "neighbours_A": {"Cu": [2.28, 2.32, 2.32, 2.49, 2.61, 2.65, 2.79, 2.84, 2.85, 2.98]}, "next_atom_beyond_those_A": 3.32, "Voronoi_volume_A3": 13.8, "Bader_charge_e": -0.74}, "top_over_the_lowest_form_eV": {"r²SCAN": 1.43}}, {"hop": 3, "between_forms": ["B", "C"], "atoms_that_move_A": [["S", 4.31], ["Cu", 0.95], ["Cu", 0.93]], "S_at_the_top": {"height_A": -1.23, "neighbours_A": {"Cu": [2.14, 2.22, 2.27, 2.38, 2.43]}, "next_atom_beyond_those_A": 2.77, "Voronoi_volume_A3": 14.6, "Bader_charge_e": -0.65}, "top_over_its_two_ends_eV": {"r²SCAN": [0.96, 0.91]}, "top_over_the_lowest_form_eV": {"r²SCAN": 1.44}}], "lowest_route_along_[-101]": {"hops_in_a_repeat": 18, "repeat_A": {"[-101]": 3.79, "[1-21]": 6.57}, "highest_hop": 3, "migration_barrier_eV": {"r²SCAN": 1.44, "PBEsol": 1.26, "RPBE": 1.39}}, "lowest_route_along_[1-21]": {"hops_in_a_repeat": 18, "repeat_A": {"[-101]": 3.79, "[1-21]": 6.57}, "highest_hop": 3, "migration_barrier_eV": {"r²SCAN": 1.44, "PBEsol": 1.26, "RPBE": 1.39}}}, {"defect": "S as an interstitial, or on a site beside an interstitial Cu atom", "searched": {"PET-MAD": {"starts": 181, "forms": 30, "paths": 180}, "r²SCAN": {"forms": 4, "paths": 2, "further_tops_looked_at": 3}}, "forms": [{"form": "A", "S": {"height_A": -1.2, "neighbours_A": {"Si": [2.16], "Cu": [2.21, 2.22, 2.23, 2.24]}, "next_atom_beyond_those_A": 2.54, "Voronoi_volume_A3": 11.7, "from_the_nearest_Cu_site_A": 1.86, "Bader_charge_e": -1.1}, "over_the_lowest_form_eV": {"r²SCAN": 0.0}}, {"form": "B", "S": {"height_A": -1.23, "neighbours_A": {"Cu": [2.22, 2.27, 2.43, 2.45, 2.49, 2.52, 2.54, 2.74]}, "next_atom_beyond_those_A": 2.87, "Voronoi_volume_A3": 13.1, "from_the_nearest_Cu_site_A": 0.7, "Bader_charge_e": -0.7}, "Cu_atom_farthest_off_a_site": {"height_A": -1.17, "neighbours_A": {"N": [2.04], "Si": [2.24], "Cu": [2.26, 2.36, 2.61], "S": [2.54]}, "next_atom_beyond_those_A": 2.7, "Voronoi_volume_A3": 12.6, "from_the_nearest_Cu_site_A": 1.8}, "S_to_that_A": 2.54, "host_atoms_well_off_their_sites": 1, "over_the_lowest_form_eV": {"r²SCAN": 0.77}}], "lowest_form_over_the_lowest_state_of_S_here_eV": {"r²SCAN": 0.26, "PBEsol": 0.4, "RPBE": 0.2}, "main_hops": [{"hop": 1, "between_forms": ["A", "A"], "atoms_that_move_A": [["S", 3.33]], "S_at_the_top": {"height_A": -1.64, "neighbours_A": {"Cu": [2.09, 2.14, 2.14]}, "next_atom_beyond_those_A": 2.54, "Voronoi_volume_A3": 13.5, "Bader_charge_e": -0.65}, "top_over_its_two_ends_eV": {"r²SCAN": [1.14, 1.14]}, "top_over_the_lowest_form_eV": {"r²SCAN": 1.14}}, {"hop": 2, "between_forms": ["B", "B"], "atoms_that_move_A": [["Cu", 2.05], ["Cu", 2.01], ["S", 1.93]], "S_at_the_top": {"height_A": -1.25, "neighbours_A": {"Cu": [2.19, 2.19, 2.21, 2.22, 2.26, 2.49, 2.59]}, "next_atom_beyond_those_A": 2.96, "Voronoi_volume_A3": 11.4, "Bader_charge_e": -0.74}, "top_over_its_two_ends_eV": {"r²SCAN": [0.47, 0.47]}, "top_over_the_lowest_form_eV": {"r²SCAN": 1.24}}], "lowest_route_along_[-101]": {"hops_in_a_repeat": 6, "repeat_A": {"[-101]": 3.79, "[1-21]": 6.57}, "highest_hop": 2, "migration_barrier_eV": {"r²SCAN": 1.24, "PBEsol": 1.11, "RPBE": 1.09}}, "lowest_route_along_[1-21]": {"hops_in_a_repeat": 6, "repeat_A": {"[-101]": 3.79, "[1-21]": 6.57}, "highest_hop": 2, "migration_barrier_eV": {"r²SCAN": 1.24, "PBEsol": 1.11, "RPBE": 1.09}}}], "result": {"in the perfect crystal": {"carried_in_r²SCAN_by": "S in place of Cu, with one Cu vacancy", "activation_energy_eV": {"r²SCAN": 1.47, "PBEsol": 1.61, "RPBE": 1.28}}, "along [-101]": {"carried_in_r²SCAN_by": "S in place of Cu, with one Cu vacancy", "activation_energy_eV": {"r²SCAN": 1.46, "PBEsol": 1.51, "RPBE": 1.29}}, "along [1-21]": {"carried_in_r²SCAN_by": "S in place of Cu, with one Cu vacancy", "activation_energy_eV": {"r²SCAN": 1.46, "PBEsol": 1.51, "RPBE": 1.29}}, "segregation_energy_eV_negative_if_bound": {"r²SCAN": -0.95, "PBEsol": -0.78, "RPBE": -1.06}, "easiest_top_over_the_lowest_state_in_the_perfect_crystal_eV": {"r²SCAN": 0.51, "PBEsol": 0.73, "RPBE": 0.22}, "easiest_direction_less_the_perfect_crystal_eV": {"r²SCAN": -0.02, "PBEsol": -0.1, "RPBE": 0.0}, "agreement": "In PBEsol the activation energy is lower along the interface. In r²SCAN and RPBE the difference is within 0.05 eV of zero. They span 0.10 eV, or 100% of the largest.", "with_the_segregation_energy_counted": {"about": "That difference plus the segregation energy is the change in the activation energy of the flux of S, while it's dilute and in equilibrium with the perfect crystal. A strongly bound one soon fills its sites, and then gains less.", "easiest_direction_less_the_perfect_crystal_eV": {"r²SCAN": -0.97, "PBEsol": -0.88, "RPBE": -1.06}, "agreement": "The methods agree on the sign. In r²SCAN, PBEsol and RPBE that flux has a lower activation energy along the interface. They span 0.18 eV, or 17% of the largest."}, "log10_rates": {"about": "The common logarithm of (kT/h) exp(−E/kT), per second, with that activation energy as E. The prefactor is assumed, and entropies and correlation are left out, so it may be off by a few powers of ten.", "at_100_C": {"easiest direction": {"r²SCAN": -6.8, "PBEsol": -7.5, "RPBE": -4.5, "spread": 3.0}, "perfect crystal": {"r²SCAN": -7.0, "PBEsol": -8.9, "RPBE": -4.4, "spread": 4.5}}, "at_400_C": {"easiest direction": {"r²SCAN": 2.2, "PBEsol": 1.8, "RPBE": 3.5, "spread": 1.7}, "perfect crystal": {"r²SCAN": 2.1, "PBEsol": 1.1, "RPBE": 3.6, "spread": 2.5}}}}, "structures": {"of": "S in place of Cu, with one Cu vacancy, at the interface, relaxed in r²SCAN", "cell_A": [[7.5849, 0.0, 0.0], [-3.7924, 6.5687, 0.0], [0.0, 0.0, 25.8632]], "interface_at_z_A": 12.93, "symbols": "Si Si Si N N N N Si Si Si N N N N Cu Cu Cu Cu Cu Cu Cu Cu Cu Si Si Si N N N N Si Si Si N N N N Si Si Si N N N N Si Si Si N N N N Si Si Si N N N N Si Si Si N N N N Cu Cu Cu Cu Cu Cu Cu Cu Cu Cu Cu Cu Cu Cu Cu Cu Cu Cu Cu Cu Cu Cu Cu Cu Cu Cu Cu Cu Cu Cu Cu Cu Cu Cu Cu Cu Cu Cu Cu Cu Cu Cu Cu Cu Cu Cu Cu Cu Cu S", "lowest_form_A": [[0.22, 2.67, 22.4], [1.38, 5.42, 22.4], [-1.58, 5.06, 22.4], [0.01, 4.39, 22.44], [6.22, 1.98, 22.35], [2.78, 4.4, 22.35], [2.4, 0.21, 22.35], [3.6, 3.95, 23.8], [2.38, 1.15, 23.8], [5.42, 1.49, 23.8], [3.8, 2.2, 23.8], [-2.41, 4.61, 23.84], [1.02, 2.18, 23.84], [1.41, 6.37, 23.84], [2.53, 3.04, 25.83], [1.3, 5.21, 25.47], [3.7, 0.68, 25.83], [5.16, 2.87, 25.83], [3.75, 5.14, 25.85], [6.37, 0.77, 25.85], [0.07, 2.86, 25.47], [-1.35, 5.09, 25.47], [1.28, 0.68, 25.85], [0.2, 2.69, 13.67], [1.36, 5.46, 13.67], [-1.63, 5.04, 13.65], [-0.01, 4.39, 13.51], [6.23, 1.97, 13.62], [2.75, 4.51, 13.7], [2.44, 0.13, 13.68], [3.57, 3.94, 15.07], [2.41, 1.14, 15.05], [5.36, 1.54, 15.07], [3.78, 2.21, 14.98], [-2.41, 4.57, 15.14], [1.02, 2.19, 15.09], [1.35, 6.4, 15.14], [0.2, 2.67, 16.55], [1.38, 5.42, 16.57], [-1.58, 5.08, 16.56], [0.0, 4.39, 16.53], [6.2, 1.97, 16.54], [2.78, 4.41, 16.56], [2.37, 0.23, 16.55], [3.6, 3.92, 18.0], [2.41, 1.17, 18.0], [5.38, 1.52, 18.0], [3.79, 2.2, 17.99], [-2.41, 4.62, 18.02], [1.0, 2.19, 18.01], [1.41, 6.36, 18.02], [0.2, 2.68, 19.47], [1.39, 5.42, 19.48], [-1.58, 5.07, 19.47], [0.0, 4.39, 19.48], [6.21, 1.97, 19.46], [2.79, 4.4, 19.46], [2.39, 0.23, 19.46], [3.6, 3.92, 20.91], [2.41, 1.17, 20.91], [5.38, 1.51, 20.91], [3.8, 2.2, 20.93], [-2.4, 4.62, 20.93], [1.01, 2.19, 20.92], [1.41, 6.36, 20.93], [3.8, 2.19, 1.98], [2.5, 4.4, 1.96], [1.26, 6.55, 1.94], [-1.22, 2.2, 1.97], [-2.51, 4.37, 1.95], [0.01, 0.0, 2.01], [1.27, 2.2, 1.95], [0.01, 4.38, 1.67], [-1.26, 6.52, 1.96], [5.07, 1.45, 4.01], [3.79, 3.65, 4.01], [2.52, 5.83, 4.03], [0.01, 1.46, 4.03], [-1.25, 3.65, 3.98], [-2.52, 5.82, 4.03], [2.53, 1.44, 4.01], [1.25, 3.65, 3.98], [0.01, 5.81, 3.97], [0.0, 2.91, 6.08], [-1.25, 5.09, 6.06], [1.26, 0.71, 6.08], [2.52, 2.9, 6.05], [1.26, 5.09, 6.06], [3.8, 0.71, 6.06], [5.06, 2.91, 6.06], [3.79, 5.1, 6.09], [6.33, 0.71, 6.08], [1.26, 2.17, 8.12], [0.01, 4.37, 8.14], [2.52, -0.03, 8.13], [3.79, 2.18, 8.1], [2.53, 4.35, 8.14], [5.06, -0.02, 8.12], [6.32, 2.16, 8.14], [-2.52, 4.36, 8.11], [0.01, -0.02, 8.17], [2.57, 1.41, 10.1], [1.26, 3.68, 10.17], [0.02, 5.82, 10.19], [5.02, 1.44, 10.21], [3.84, 3.63, 10.19], [2.52, 5.8, 10.2], [-0.05, 1.4, 10.24], [-1.26, 3.65, 10.16], [-2.51, 5.79, 10.25], [6.06, 0.54, 12.22], [5.18, 3.0, 12.24], [3.85, 5.02, 12.23], [3.59, 0.7, 12.23], [1.31, 2.2, 11.85]], "top_of_the_easiest_route_A": [[0.22, 2.67, 22.4], [1.38, 5.42, 22.4], [-1.58, 5.06, 22.4], [0.01, 4.39, 22.44], [6.22, 1.98, 22.35], [2.78, 4.4, 22.35], [2.4, 0.21, 22.35], [3.6, 3.95, 23.8], [2.38, 1.15, 23.8], [5.42, 1.49, 23.8], [3.8, 2.2, 23.8], [-2.41, 4.61, 23.84], [1.02, 2.18, 23.84], [1.41, 6.37, 23.84], [2.53, 3.04, 25.83], [1.3, 5.21, 25.47], [3.7, 0.68, 25.83], [5.16, 2.87, 25.83], [3.75, 5.14, 25.85], [6.37, 0.77, 25.85], [0.07, 2.86, 25.47], [-1.35, 5.09, 25.47], [1.28, 0.68, 25.85], [0.22, 2.64, 13.63], [1.46, 5.46, 13.65], [-1.58, 5.04, 13.66], [0.07, 4.4, 13.45], [6.18, 2.06, 13.66], [2.84, 4.52, 13.72], [2.29, 0.15, 13.68], [3.61, 3.92, 15.1], [2.38, 1.14, 15.06], [5.34, 1.55, 15.1], [3.75, 2.2, 15.03], [-2.35, 4.52, 15.15], [1.01, 2.21, 15.11], [1.35, 6.4, 15.12], [0.19, 2.68, 16.56], [1.4, 5.43, 16.56], [-1.57, 5.07, 16.58], [0.02, 4.39, 16.55], [6.2, 1.97, 16.56], [2.81, 4.43, 16.57], [2.37, 0.23, 16.56], [3.6, 3.92, 18.01], [2.41, 1.17, 18.0], [5.38, 1.52, 18.01], [3.79, 2.2, 18.0], [-2.4, 4.61, 18.03], [1.0, 2.19, 18.01], [1.41, 6.37, 18.02], [0.2, 2.68, 19.47], [1.39, 5.42, 19.47], [-1.58, 5.07, 19.48], [0.01, 4.39, 19.48], [6.21, 1.97, 19.46], [2.79, 4.41, 19.47], [2.39, 0.23, 19.46], [3.6, 3.92, 20.91], [2.41, 1.17, 20.91], [5.38, 1.51, 20.91], [3.8, 2.2, 20.94], [-2.4, 4.62, 20.93], [1.01, 2.19, 20.93], [1.41, 6.36, 20.93], [3.79, 2.18, 1.98], [2.49, 4.4, 1.96], [1.26, 6.56, 1.94], [-1.22, 2.2, 1.96], [-2.52, 4.37, 1.94], [0.0, -0.0, 2.01], [1.26, 2.2, 1.94], [0.0, 4.38, 1.67], [-1.27, 6.52, 1.95], [5.06, 1.45, 4.0], [3.78, 3.65, 4.0], [2.51, 5.83, 4.02], [-0.01, 1.46, 4.02], [-1.26, 3.65, 3.96], [-2.53, 5.82, 4.01], [2.51, 1.44, 3.99], [1.24, 3.65, 3.97], [-0.01, 5.81, 3.96], [-0.03, 2.91, 6.06], [-1.27, 5.07, 6.04], [1.24, 0.71, 6.05], [2.5, 2.91, 6.03], [1.24, 5.1, 6.07], [3.78, 0.71, 6.03], [5.04, 2.9, 6.04], [3.78, 5.1, 6.07], [6.3, 0.71, 6.09], [1.21, 2.17, 8.07], [-0.0, 4.34, 8.15], [2.5, -0.07, 8.04], [3.77, 2.18, 8.06], [2.5, 4.37, 8.13], [5.03, -0.01, 8.15], [6.28, 2.16, 8.14], [-2.55, 4.36, 8.1], [-0.02, -0.03, 8.16], [2.44, 1.3, 9.95], [1.27, 3.58, 10.24], [0.0, 5.77, 10.18], [4.97, 1.46, 10.23], [3.79, 3.72, 10.13], [2.46, 5.84, 10.25], [-0.08, 1.45, 10.24], [-1.25, 3.64, 10.16], [-2.54, 5.8, 10.21], [6.25, 0.64, 12.28], [5.21, 3.16, 12.3], [3.9, 5.21, 12.27], [1.28, 0.99, 12.23], [3.21, 2.26, 11.7]]}, "notes_on_the_results": {"doubts": ["For S in place of Cu, with one Cu vacancy, at the interface: its highest hop along [-101] moves 3 atoms at once, by 6.2 Å in all, in a cell only 7.6 Å wide, so its barrier may depend on that width.", "For S in place of Cu, with one Cu vacancy, at the interface: its highest hop along [1-21] moves 3 atoms at once, by 6.2 Å in all, in a cell only 7.6 Å wide, so its barrier may depend on that width.", "For S as an interstitial, or on a site beside an interstitial Cu atom, at the interface: its highest hop along [-101] moves 3 atoms at once, by 6.0 Å in all, in a cell only 7.6 Å wide, so its barrier may depend on that width.", "For S as an interstitial, or on a site beside an interstitial Cu atom, at the interface: its highest hop along [1-21] moves 3 atoms at once, by 6.0 Å in all, in a cell only 7.6 Å wide, so its barrier may depend on that width."]}, "run_times": ["search for forms and paths on the learned potential PET-MAD, 25 runs (107 to 117 atoms): 2 to 5,277 s each on 8 vCPUs (AMD EPYC, AMD EPYC 9755, Intel Xeon).", "search for forms and paths on the learned potential PET-MAD, 3 runs (115 to 117 atoms): 34 to 1,892 s each on 16 vCPUs (AMD EPYC, AMD EPYC 9755, Intel Xeon).", "r²SCAN relaxations of forms, paths and saddles in the DFT code, 52 runs (107 to 117 atoms): 82 to 4,617 s each on 8 vCPUs (AMD EPYC, Intel Xeon).", "r²SCAN single point, with a search for lower electronic states, in the DFT code, 18 runs (107 to 117 atoms): 29 to 49 s each on one H100.", "PBEsol stresses of the perfect crystal, for its lattice, in the DFT code (1 atoms): 4 s on 16 vCPUs (AMD EPYC).", "PBEsol single point, with a search for lower electronic states, in the DFT code, 12 runs (107 to 117 atoms): 19 to 30 s each on one H100.", "RPBE stresses of the perfect crystal, for its lattice, in the DFT code (1 atoms): 5 s on 16 vCPUs (AMD EPYC).", "RPBE single point, with a search for lower electronic states, in the DFT code, 12 runs (107 to 117 atoms): 19 to 29 s each on one H100.", "r²SCAN relaxations of forms, paths and saddles in the DFT code, 15 runs (115 atoms): 11 to 31 s each on one H100.", "force constants on the learned potential PET-MAD, from which DFT's optimiser starts, 12 runs (115 atoms): 36 to 69 s each on 8 vCPUs (AMD EPYC 9755).", "r²SCAN single point, with a search for lower electronic states, in the DFT code (116 atoms): 39 s on one H200.", "PBEsol single point, with a search for lower electronic states, in the DFT code (116 atoms): 24 s on one H200.", "RPBE single point, with a search for lower electronic states, in the DFT code (116 atoms): 19 s on one H200."]}